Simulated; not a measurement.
{"material": "I-42d MgSiAs₂(110) on P-4m2 Si₃Ge(210) [diamond structure (310)]", "family": "junctions of semiconductors and insulators", "design": {"substrate": "Si3Ge", "film": "MgSiAs2", "fit": 1}, "method": "One abrupt interface between two stoichiometric slabs in vacuum, at 0 K, with the film strained to the substrate. Indices are on the axes of each space group's standard setting. Each crystal was relaxed beforehand in r²SCAN+rVV10 in VASP. The learned potential PET-MAD ranked its faces and endings, and with D3 chose the arrangement, and but for magnetic metals and some other magnets set the film's thinning and inner displacements and each slab's far face, which DFT holds as they are. r²SCAN+rVV10 in our DFT code (PAW, 480 eV, dipole correction) relaxed up to 6 Å on each side of the interface, and the same atoms of each slab alone, for up to three pairs of endings. The values are those of the pair with the highest work of separation less the cost of its two cuts, which is the potential's less what the bare slabs gain in DFT. Band edges are those of the unstrained bulk crystals in HSE06, plus any spin–orbit shift from r²SCAN in VASP, lined up by the atoms' potentials in each slab's middle, and followed to the interface along any field there.", "check_against_measurements": {"summary": "The valence offsets were compared with published measurements on 103 pairs, whatever face was measured, and the conduction offsets on 40, many of them derived from measured gaps. They were 0.91 and 0.93 eV off (root mean square). Half of the valence offsets were within 0.38 eV, but 19 missed by over 1 eV, and the worst by 3.9 eV. Sorted afterwards, those with a face that is said to be made neutral by a partly filled plane, or with a warning of a field, did no better than predicting no change, and those with a gap of over 6 eV were about 1.2 eV off. The work and the dipole are unchecked. About a fifth of the library was added after this comparison: most of its magnets, ordered alloys and semimetals, every crystal of over 24 atoms, and those with Pr, Nd or a noble gas.", "properties": {"valence offset": {"bar": "missed, with a mean error in a change of 0.92 eV, against a bar of 0.35 and 1.76 for predicting no change", "least_change_taken_as_resolved": "0.95 eV"}, "conduction offset": {"bar": "missed, with a mean error in a change of 0.70 eV, against a bar of 0.35 and 1.42 for predicting no change", "least_change_taken_as_resolved": "0.95 eV"}}}, "known_limit": "Our DFT code often warns that a k-mesh, which is shifted off Γ, lacks the crystal's symmetry. For 107 bulk crystals with that warning, the HSE06 gaps were within 0.1 eV of VASP's. Its effect on the slabs is untested.", "warnings": ["Under this face, Si₃Ge's ordered cell has planes with unlike shares of Si and Ge, where a random alloy's are alike. So its bare levels and the values belong to this ordering and ending, and needn't be the alloy's.", "Si₃Ge is a small ordered cell, which stands for a crystal whose mixed atoms are usually disordered. Its gap and band edges may differ from a random one's by a few tenths of an eV.", "Nothing tests how far the two crystals would react in time, or whether this interface could be grown. Other faces, endings or oxygen contents can give very different values."], "caution": "Some of these results are doubtful; see the notes after them.", "substrate": {"formula": "Si3Ge", "space_group": "P-4m2", "lattice_lengths_A": [3.868, 3.868, 5.496], "face": "(210)", "cells_in_the_ending": 1, "outer_planes_before_relaxing": "Si, SiGe at 0.9 Å, Si₂ at 1.7 Å, SiGe at 2.6 Å (the cut goes through a plane of Si₂, and leaves it partly filled, with Si)", "on_the_relaxed_bare_face": "each element's outermost atom lies at a depth of 0.0 Å for Si and 1.1 Å for Ge", "hse06_gap_eV": 0.82, "r2scan_rvv10_gap_without_spin_orbit_coupling_eV": 0.47, "spin_orbit_coupling_included": true, "bare_ionisation_energy_eV": 5.1, "bare_electron_affinity_eV": 4.27}, "film": {"formula": "MgSiAs2", "space_group": "I-42d", "lattice_lengths_A": [5.901, 5.901, 10.67], "face": "(110)", "cells_in_the_ending": 1, "outer_planes_before_relaxing": "MgSiAs, As at 0.3 Å, MgSiAs at 2.2 Å, As at 2.4 Å", "on_the_relaxed_bare_face": "each element's outermost atom lies at a depth of 0.0 Å for As, 0.7 Å for Mg and 0.9 Å for Si", "note": "The lattice lengths are the unstrained crystal's, and the bare levels the strained film's.", "hse06_gap_eV": 1.76, "r2scan_rvv10_gap_without_spin_orbit_coupling_eV": 1.47, "spin_orbit_coupling_included": true, "bare_ionisation_energy_eV": 5.63, "bare_electron_affinity_eV": 3.87}, "fit": "2 cells of MgSiAs₂(110) on 2 of Si₃Ge(210), with [1-10] along [1-20], in 95.1 Å² and 204 atoms; the film is strained by +3.6% and +3.0% in the plane and −2.1% along its normal", "values": {"valence_offset_eV": -0.85, "conduction_offset_eV": 0.09, "work_of_separation_J_per_m2": 1.78, "shortest_distance_across_A": 2.38, "interface_dipole_eV": -0.31, "alignment": "between types I and II, as the two conduction edges are nearly level"}, "standard_errors": {}, "definitions": {"valence_offset_eV": "The film's valence edge less the substrate's.", "conduction_offset_eV": "The film's conduction edge less the substrate's.", "work_of_separation_J_per_m2": "The energy to part the interface into two relaxed slabs, with the film still strained.", "shortest_distance_across_A": "The shortest distance between an atom of the substrate and one of the film.", "interface_dipole_eV": "How far joining raises the film's levels against the substrate's, from where a common vacuum level puts them."}, "search": ["the learned potential PET-MAD, with D3's dispersion, relaxed 32 placings, and has a work of separation of 1.82 J/m² for this one", "Si₃Ge ends, before relaxing and in one cell of its face, in Si, SiGe at 0.9 Å, Si₂ at 1.7 Å, SiGe at 2.6 Å (the cut goes through a plane of Si₂, and leaves it partly filled, with Si)", "MgSiAs₂ ends, before relaxing and in one cell of its face, in MgSiAs, As at 0.3 Å, MgSiAs at 2.2 Å, As at 2.4 Å", "Si₃Ge's indices are on its ordered cell's axes, and its (210) is the (310) face of its parent diamond structure", "the far face of Si₃Ge, away from the interface, is capped with hydrogen, which the count of atoms includes"], "other_endings": [], "bonding": "shortest distance across 2.38 Å (As–Si, the film's atom first); contacts within 1.17 times their covalent radii and 0.7 Å of both atoms' shortest: As–Si 5.3 per nm² at 2.38–2.46 Å, Si–Si 2.1 per nm² at 2.38–2.42 Å, Si–Ge 1.1 per nm² at 2.39 Å, Mg–Ge 1.1 per nm² at 2.55 Å, Mg–Si 1.1 per nm² at 2.63 Å", "structure": {"cell_A": [[0.0, 8.649, 0.0], [-10.992, 0.0, 0.0], [0.0, 0.0, 60.48]], "symbols": "Si Ge Si Si Si Ge Si Si Si Ge Si Si Si Ge Si Si Si Ge Si Si Si Ge Si Si Si Ge Si Si Si Ge Si Si Si Ge Si Si Si Ge Si Si Si Ge Si Si Si Ge Si Si Si Ge Si Si H H H H H H Si Ge Si Si Si Ge Si Si Si Ge Si Si Si Ge Si Si Si Ge Si Si Si Ge Si Si Si Ge Si Si Si Ge Si Si Si Ge Si Si Si Ge Si Si Si Ge Si Si Si Ge Si Si Si Ge Si Si H H H H H H As Mg Si As As Mg Si As As Mg Si As As Mg Si As As Mg Si As As Mg Si As As Mg Si As As Mg Si As As Mg Si As As Mg Si As As Mg Si As As Mg Si As As Mg Si As As Mg Si As As Mg Si As As Mg Si As As Mg Si As As Mg Si As As Mg Si As As Mg Si As As Mg Si As As Mg Si As", "substrate_atoms": 116, "positions_from_the_learned_potential_A": [[-2.5, 4.6, 8.58], [-5.39, 1.83, 9.44], [-4.1, 6.06, 9.48], [-2.81, 7.75, 10.41], [-1.4, 3.45, 10.31], [-5.5, 5.16, 11.19], [-4.1, 0.88, 11.2], [-2.75, 2.6, 12.05], [-1.4, 6.9, 12.07], [-5.51, 0.0, 12.92], [-4.08, 4.33, 12.92], [-2.74, 6.05, 13.8], [-1.41, 1.73, 13.79], [-5.5, 3.46, 14.65], [-4.09, 7.78, 14.65], [-2.75, 0.86, 15.52], [-1.4, 5.19, 15.52], [-5.5, 6.92, 16.38], [-4.09, 2.59, 16.38], [-2.75, 4.32, 17.25], [-1.4, 0.0, 17.25], [-5.5, 1.73, 18.11], [-4.09, 6.05, 18.11], [-2.75, 7.78, 18.98], [-1.4, 3.46, 18.98], [-5.5, 5.19, 19.84], [-4.09, 0.86, 19.84], [-2.75, 2.59, 20.71], [-1.4, 6.92, 20.71], [-5.5, 0.0, 21.57], [-4.09, 4.32, 21.57], [-2.75, 6.05, 22.44], [-1.4, 1.73, 22.44], [-5.5, 3.46, 23.3], [-4.09, 7.78, 23.3], [-2.75, 0.86, 24.17], [-1.4, 5.19, 24.17], [-5.5, 6.92, 25.03], [-4.09, 2.59, 25.03], [-2.71, 4.32, 25.9], [-1.41, 8.64, 25.94], [-5.48, 1.67, 26.74], [-4.08, 6.03, 26.76], [-2.77, 7.73, 27.68], [-1.35, 3.49, 27.66], [-5.48, 5.13, 28.48], [-4.23, 0.72, 28.55], [-2.81, 2.55, 29.23], [-1.46, 6.84, 29.47], [-5.71, 8.33, 30.23], [-4.08, 4.25, 30.26], [-1.38, 2.0, 30.96], [-1.47, 5.46, 7.95], [-3.02, 3.71, 7.51], [-6.07, 0.76, 8.59], [-4.45, 2.55, 8.48], [-4.95, 6.64, 8.4], [-1.96, 8.23, 9.28], [-8.0, 4.6, 8.58], [-10.89, 1.83, 9.44], [-9.6, 6.06, 9.48], [-8.3, 7.75, 10.41], [-6.9, 3.45, 10.31], [-0.0, 5.16, 11.19], [-9.6, 0.88, 11.2], [-8.24, 2.6, 12.05], [-6.89, 6.9, 12.07], [-0.01, 0.0, 12.92], [-9.58, 4.33, 12.92], [-8.24, 6.05, 13.8], [-6.91, 1.73, 13.79], [0.0, 3.46, 14.65], [-9.59, 7.78, 14.65], [-8.24, 0.86, 15.52], [-6.9, 5.19, 15.52], [0.0, 6.92, 16.38], [-9.59, 2.59, 16.38], [-8.24, 4.32, 17.25], [-6.9, 0.0, 17.25], [0.0, 1.73, 18.11], [-9.59, 6.05, 18.11], [-8.24, 7.78, 18.98], [-6.9, 3.46, 18.98], [0.0, 5.19, 19.84], [-9.59, 0.86, 19.84], [-8.24, 2.59, 20.71], [-6.9, 6.92, 20.71], [0.0, 0.0, 21.57], [-9.59, 4.32, 21.57], [-8.24, 6.05, 22.44], [-6.9, 1.73, 22.44], [0.0, 3.46, 23.3], [-9.59, 7.78, 23.3], [-8.24, 0.86, 24.17], [-6.9, 5.19, 24.17], [0.0, 6.92, 25.03], [-9.59, 2.59, 25.03], [-8.25, 4.34, 25.89], [-6.92, 8.64, 25.88], [-10.97, 1.73, 26.81], [-9.62, 6.08, 26.75], [-8.32, 7.84, 27.58], [-6.86, 3.42, 27.56], [-10.88, 5.25, 28.62], [-9.6, 0.95, 28.63], [-8.14, 2.78, 29.4], [-7.14, 6.68, 29.19], [-0.17, 0.02, 30.26], [-8.8, 5.07, 30.02], [-6.85, 1.61, 30.96], [-6.97, 5.46, 7.95], [-8.51, 3.71, 7.51], [-0.57, 0.76, 8.59], [-9.94, 2.55, 8.48], [-10.45, 6.64, 8.4], [-7.45, 8.23, 9.28], [-3.1, 5.74, 52.97], [-4.17, 3.45, 52.2], [-4.14, 7.53, 52.12], [-3.07, 0.96, 52.58], [-0.54, 3.28, 50.76], [-1.84, 5.63, 50.64], [-1.83, 1.24, 50.57], [-6.0, 3.58, 50.38], [-3.24, 1.42, 48.64], [-4.58, 7.76, 48.52], [-4.58, 3.41, 48.49], [-3.25, 5.41, 48.39], [-6.01, 3.25, 46.6], [-7.31, 5.59, 46.47], [-1.85, 5.59, 46.47], [-0.51, 3.6, 46.34], [-3.26, 5.76, 44.56], [-4.56, 3.42, 44.43], [-4.6, 7.75, 44.43], [-3.26, 1.09, 44.29], [-0.51, 3.25, 42.52], [-7.31, 1.26, 42.38], [-7.35, 5.59, 42.39], [-6.01, 3.6, 42.25], [-3.26, 1.43, 40.48], [-4.56, 7.75, 40.34], [-4.6, 3.42, 40.34], [-3.26, 5.41, 40.21], [-6.01, 3.25, 38.44], [-7.31, 5.59, 38.3], [-1.85, 5.59, 38.3], [-0.51, 3.6, 38.17], [-3.19, 5.77, 36.33], [-4.51, 3.47, 36.28], [-4.62, 7.68, 36.26], [-3.36, 1.07, 36.18], [-0.61, 3.28, 34.47], [-7.06, 1.29, 34.54], [-7.34, 5.55, 34.1], [-5.9, 3.66, 34.04], [-3.18, 1.34, 32.4], [-4.26, 7.57, 32.2], [-5.07, 2.91, 31.96], [-2.57, 5.76, 31.32], [-8.6, 1.42, 52.97], [-9.66, 7.77, 52.2], [-9.63, 3.2, 52.12], [-8.56, 5.29, 52.58], [-6.04, 7.6, 50.76], [-7.34, 1.3, 50.64], [-7.33, 5.57, 50.57], [-0.5, 7.9, 50.38], [-8.74, 5.75, 48.64], [-10.08, 3.43, 48.52], [-10.08, 7.74, 48.49], [-8.75, 1.09, 48.39], [-0.51, 7.58, 46.6], [-1.81, 1.26, 46.47], [-7.35, 1.26, 46.47], [-6.01, 7.92, 46.34], [-8.75, 1.43, 44.56], [-10.06, 7.75, 44.43], [-10.1, 3.42, 44.43], [-8.76, 5.41, 44.29], [-6.01, 7.58, 42.52], [-1.81, 5.59, 42.38], [-1.85, 1.26, 42.39], [-0.51, 7.92, 42.25], [-8.75, 5.76, 40.48], [-10.06, 3.42, 40.34], [-10.1, 7.75, 40.34], [-8.76, 1.09, 40.21], [-0.51, 7.58, 38.44], [-1.81, 1.26, 38.3], [-7.35, 1.26, 38.3], [-6.01, 7.92, 38.17], [-8.78, 1.44, 36.44], [-10.07, 7.74, 36.26], [-10.09, 3.46, 36.28], [-8.72, 5.43, 36.05], [-5.92, 7.53, 34.27], [-1.79, 5.63, 34.02], [-1.88, 1.28, 34.38], [-0.52, 7.97, 34.07], [-9.15, 5.7, 32.37], [-10.4, 3.25, 32.2], [-9.98, 8.06, 32.24], [-8.6, 1.29, 32.53]], "relaxed_positions_A": [[-2.5, 4.6, 8.58], [-5.39, 1.83, 9.44], [-4.1, 6.06, 9.48], [-2.81, 7.75, 10.41], [-1.4, 3.45, 10.31], [-5.5, 5.16, 11.19], [-4.1, 0.88, 11.2], [-2.75, 2.6, 12.05], [-1.4, 6.9, 12.07], [-5.51, 0.0, 12.92], [-4.08, 4.33, 12.92], [-2.74, 6.05, 13.8], [-1.41, 1.73, 13.79], [-5.5, 3.46, 14.65], [-4.09, 7.78, 14.65], [-2.75, 0.86, 15.52], [-1.4, 5.19, 15.52], [-5.5, 6.92, 16.38], [-4.09, 2.59, 16.38], [-2.75, 4.32, 17.25], [-1.4, 0.0, 17.25], [-5.5, 1.73, 18.11], [-4.09, 6.05, 18.11], [-2.75, 7.78, 18.98], [-1.4, 3.46, 18.98], [-5.5, 5.19, 19.84], [-4.09, 0.86, 19.84], [-2.75, 2.59, 20.71], [-1.4, 6.92, 20.71], [-5.5, 0.0, 21.57], [-4.09, 4.32, 21.57], [-2.75, 6.05, 22.44], [-1.4, 1.73, 22.44], [-5.5, 3.46, 23.3], [-4.09, 7.78, 23.3], [-2.75, 0.86, 24.17], [-1.4, 5.19, 24.17], [-5.5, 6.92, 25.03], [-4.09, 2.59, 25.03], [-2.71, 4.32, 25.91], [-1.4, 8.64, 25.95], [-5.48, 1.67, 26.74], [-4.08, 6.03, 26.76], [-2.77, 7.74, 27.68], [-1.34, 3.48, 27.66], [-5.47, 5.14, 28.48], [-4.24, 0.72, 28.55], [-2.81, 2.53, 29.24], [-1.46, 6.85, 29.46], [-5.71, 8.33, 30.26], [-4.07, 4.26, 30.26], [-1.37, 2.0, 30.96], [-1.47, 5.46, 7.95], [-3.02, 3.71, 7.51], [-6.07, 0.76, 8.59], [-4.45, 2.55, 8.48], [-4.95, 6.64, 8.4], [-1.96, 8.23, 9.28], [-8.0, 4.6, 8.58], [-10.89, 1.83, 9.44], [-9.6, 6.06, 9.48], [-8.3, 7.75, 10.41], [-6.9, 3.45, 10.31], [-0.0, 5.16, 11.19], [-9.6, 0.88, 11.2], [-8.24, 2.6, 12.05], [-6.89, 6.9, 12.07], [-0.01, 0.0, 12.92], [-9.58, 4.33, 12.92], [-8.24, 6.05, 13.8], [-6.91, 1.73, 13.79], [0.0, 3.46, 14.65], [-9.59, 7.78, 14.65], [-8.24, 0.86, 15.52], [-6.9, 5.19, 15.52], [0.0, 6.92, 16.38], [-9.59, 2.59, 16.38], [-8.24, 4.32, 17.25], [-6.9, 0.0, 17.25], [0.0, 1.73, 18.11], [-9.59, 6.05, 18.11], [-8.24, 7.78, 18.98], [-6.9, 3.46, 18.98], [0.0, 5.19, 19.84], [-9.59, 0.86, 19.84], [-8.24, 2.59, 20.71], [-6.9, 6.92, 20.71], [0.0, 0.0, 21.57], [-9.59, 4.32, 21.57], [-8.24, 6.05, 22.44], [-6.9, 1.73, 22.44], [0.0, 3.46, 23.3], [-9.59, 7.78, 23.3], [-8.24, 0.86, 24.17], [-6.9, 5.19, 24.17], [0.0, 6.92, 25.03], [-9.59, 2.59, 25.03], [-8.25, 4.35, 25.9], [-6.91, 8.64, 25.87], [-10.97, 1.73, 26.8], [-9.63, 6.09, 26.75], [-8.31, 7.85, 27.57], [-6.84, 3.43, 27.56], [-10.88, 5.25, 28.63], [-9.59, 0.96, 28.62], [-8.14, 2.79, 29.4], [-7.12, 6.69, 29.19], [-0.17, 0.02, 30.26], [-8.78, 5.1, 30.03], [-6.86, 1.63, 30.96], [-6.97, 5.46, 7.95], [-8.51, 3.71, 7.51], [-0.57, 0.76, 8.59], [-9.94, 2.55, 8.48], [-10.45, 6.64, 8.4], [-7.45, 8.23, 9.28], [-3.1, 5.74, 52.98], [-4.16, 3.45, 52.21], [-4.13, 7.53, 52.12], [-3.06, 0.96, 52.59], [-0.53, 3.28, 50.77], [-1.84, 5.63, 50.65], [-1.83, 1.24, 50.58], [-5.99, 3.58, 50.39], [-3.23, 1.42, 48.65], [-4.58, 7.76, 48.53], [-4.58, 3.41, 48.5], [-3.25, 5.41, 48.4], [-6.0, 3.25, 46.61], [-7.3, 5.59, 46.48], [-1.85, 5.59, 46.48], [-0.51, 3.59, 46.35], [-3.25, 5.76, 44.57], [-4.55, 3.42, 44.44], [-4.6, 7.75, 44.44], [-3.25, 1.09, 44.3], [-0.51, 3.25, 42.53], [-7.3, 1.26, 42.39], [-7.34, 5.59, 42.4], [-6.0, 3.59, 42.26], [-3.25, 1.43, 40.49], [-4.55, 7.75, 40.35], [-4.6, 3.42, 40.35], [-3.25, 5.41, 40.22], [-6.0, 3.25, 38.45], [-7.3, 5.59, 38.31], [-1.85, 5.59, 38.31], [-0.51, 3.59, 38.18], [-3.17, 5.77, 36.33], [-4.49, 3.47, 36.29], [-4.61, 7.67, 36.27], [-3.35, 1.05, 36.2], [-0.61, 3.28, 34.49], [-7.04, 1.3, 34.54], [-7.34, 5.54, 34.1], [-5.88, 3.66, 34.06], [-3.18, 1.35, 32.42], [-4.24, 7.57, 32.2], [-5.07, 2.92, 31.95], [-2.55, 5.76, 31.33], [-8.59, 1.42, 52.98], [-9.66, 7.77, 52.21], [-9.63, 3.2, 52.12], [-8.56, 5.29, 52.59], [-6.03, 7.6, 50.77], [-7.33, 1.3, 50.65], [-7.32, 5.57, 50.58], [-0.5, 7.9, 50.39], [-8.73, 5.75, 48.65], [-10.07, 3.43, 48.53], [-10.07, 7.73, 48.5], [-8.74, 1.09, 48.4], [-0.51, 7.57, 46.61], [-1.81, 1.26, 46.48], [-7.34, 1.26, 46.48], [-6.0, 7.92, 46.35], [-8.75, 1.43, 44.57], [-10.05, 7.75, 44.44], [-10.09, 3.42, 44.44], [-8.75, 5.41, 44.3], [-6.0, 7.57, 42.53], [-1.81, 5.59, 42.39], [-1.85, 1.26, 42.4], [-0.51, 7.92, 42.26], [-8.75, 5.76, 40.49], [-10.05, 3.42, 40.35], [-10.09, 7.75, 40.35], [-8.75, 1.09, 40.22], [-0.51, 7.57, 38.45], [-1.81, 1.26, 38.31], [-7.34, 1.26, 38.31], [-6.0, 7.92, 38.18], [-8.77, 1.44, 36.45], [-10.05, 7.74, 36.25], [-10.09, 3.45, 36.28], [-8.71, 5.42, 36.06], [-5.91, 7.52, 34.27], [-1.77, 5.64, 33.99], [-1.88, 1.28, 34.38], [-0.52, 7.98, 34.08], [-9.15, 5.7, 32.39], [-10.4, 3.23, 32.2], [-9.97, 8.05, 32.24], [-8.6, 1.29, 32.54]], "largest_force_eV_per_A": 0.022}, "notes_on_the_results": {"warnings": ["Si₃Ge's bare levels, and so the dipole, are those of its partly filled plane, and may be far from a real surface's. So may the line-up, where the crystals hardly bond."]}, "run_times": ["structure search with the learned potential PET-MAD and D3 (204 atoms): 672 s on 16 vCPUs (AMD EPYC).", "r²SCAN+rVV10 potentials and edges of a bulk crystal in our DFT code, 2 runs (4 to 8 atoms): 4 to 14 s each on 16 vCPUs (AMD EPYC, Intel Xeon).", "HSE06 band edges of a bulk crystal in our DFT code, 2 runs (4 to 8 atoms): 7 to 16 s each on 16 vCPUs (AMD EPYC).", "r²SCAN+rVV10 relaxation of a slab in our DFT code, 3 runs (88 to 204 atoms): 97 to 515 s each on 16 vCPUs (Intel Xeon).", "r²SCAN+rVV10 single point of a slab in our DFT code, 3 runs (88 to 204 atoms): 55 to 332 s each on 16 vCPUs (AMD EPYC, Intel Xeon)."]}